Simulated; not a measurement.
{"material": "Pm-3n Nb₃Ge(110) on Ia-3 Gd₂O₃(110)", "family": "metals on semiconductors and insulators", "design": {"substrate": "Gd2O3", "film": "Nb3Ge", "fit": 1}, "method": "One abrupt interface between two stoichiometric slabs in vacuum, at 0 K, with the film strained to the substrate. Indices are on the axes of each space group's standard setting. Each crystal was relaxed beforehand in r²SCAN+rVV10 in VASP. The learned potential PET-MAD ranked its faces and endings, and with D3 chose the arrangement, and but for magnetic metals and some other magnets set the film's thinning and inner displacements and each slab's far face, which DFT holds as they are. r²SCAN+rVV10 in our DFT code (PAW, 480 eV, dipole correction) relaxed up to 6 Å on each side of the interface, and the same atoms of each slab alone, for up to three pairs of endings. The values are those of the pair with the highest work of separation less the cost of its two cuts, which is the potential's less what the bare slabs gain in DFT. Band edges are those of the unstrained bulk crystals in HSE06, plus any spin–orbit shift from r²SCAN in VASP, lined up by the atoms' potentials in each slab's middle, and followed to the interface along any field there.", "check_against_measurements": {"summary": "The barriers were compared with published measurements on 249 pairs, whatever face was measured and with a pair's two barriers related by its measured gap, and were 0.45 eV off for electrons and 0.53 for holes (root mean square), with the largest misses on wide gaps. Their differences between two substrates under one metal beat predicting none, though for electrons only narrowly without the gaps of over 5 eV, but those between two metals on one substrate didn't: they were 0.44 eV off against 0.38, though 70% of those measured at 0.2 eV or more had the right sign. The works were compared with those of 62 pairs, mostly from liquid drops on ceramics or glass and then raised by 28% (the median by which the solid metals' calculated surface energies exceed their liquids' measured surface tensions), and were 0.76 J/m² too high on average, most of all on nitrides, SiC and diamond, and their differences were worse than predicting none (1.04 against 0.54 J/m²). The dipole is unchecked. Where two metals' barriers were calculated to differ by 0.65 eV or more, the measured difference was typically a third of that, so a ranking of metals is the calculation's, and may not hold in real contacts. The 25 electron barriers that were calculated at 0.6 eV or less, with 1.5 eV or more for holes, were 0.5 eV too low on average. About a fifth of the library was added after this comparison: most of its magnets, ordered alloys and semimetals, every crystal of over 24 atoms, and those with Pr, Nd or a noble gas. Eleven electron barriers with those metals, seven of them Cr's, were then 0.77 eV off, or 0.43 without Cr on BN, which was 2.2 eV too low. Three more were stopped unfinished.", "properties": {"electron barrier": {"bar": "missed, with an error in a change of substrate of 0.63 eV, against a bar of 0.40 and 1.31 for predicting no change", "least_change_taken_as_resolved": "0.65 eV"}, "hole barrier": {"bar": "missed, with an error in a change of substrate of 0.80 eV, against a bar of 0.40 and 1.71 for predicting no change", "least_change_taken_as_resolved": "0.8 eV"}}, "failed": {"a barrier's change between two metals on one substrate": "an error of 0.44 eV, against a bar of 0.40 and 0.38 for predicting no change", "work of separation": "an error in a change of 1.04 J/m², against a bar of 0.45 and 0.54 for predicting no change"}}, "known_limit": "Against measurements of liquid metals on crystals with a gap, this method's works of separation did worse than predicting no change. They are those of ideal, clean faces, and can be many times the measured ones, above all on diamond, SiC and nitrides. Where our DFT code holds a lanthanide's 4f shell in the core, it uses pslibrary's PAW files with an added f projector. That projector was set by agreement with VASP, so a repeat in VASP isn't wholly independent.", "warnings": ["The 4f electrons of Gd are held in the core, as for a trivalent atom, by pslibrary's PAW files with an added f projector that was set by agreement with VASP.", "Only those faces of Gd₂O₃ that have small cells were tried, so it may have one of lower energy.", "Nothing tests how far the two crystals would react in time, or whether this interface could be grown. Other faces, endings or oxygen contents can give very different values."], "substrate": {"formula": "Gd2O3", "space_group": "Ia-3", "lattice_lengths_A": [10.717, 10.717, 10.717], "face": "(110)", "cells_in_the_ending": 1, "outer_planes_before_relaxing": "GdO₃, Gd₃O₂ at 0.4 Å, O at 0.6 Å, Gd₃O₃ at 2.1 Å", "on_the_relaxed_bare_face": "each element's outermost atom lies at a depth of 0.0 Å for O and 0.2 Å for Gd", "hse06_gap_eV": 5.39, "r2scan_rvv10_gap_without_spin_orbit_coupling_eV": 4.34, "spin_orbit_coupling_included": true, "bare_ionisation_energy_eV": 5.9, "bare_electron_affinity_eV": 0.5}, "film": {"formula": "Nb3Ge", "space_group": "Pm-3n", "lattice_lengths_A": [5.134, 5.134, 5.134], "face": "(110)", "cells_in_the_ending": 1, "outer_planes_before_relaxing": "Nb₂, Nb₂ at 0.9 Å, Nb₂ at 1.8 Å, Ge₂ at 2.7 Å", "on_the_relaxed_bare_face": "each element's outermost atom lies at a depth of 0.0 Å for Nb and 2.6 Å for Ge", "note": "The lattice lengths are the unstrained crystal's, and the bare levels the strained film's.", "bare_work_function_eV": 3.57}, "fit": "2 cells of Nb₃Ge(110) on 1 of Gd₂O₃(110), with [1-1-1] along [1-1-1], in 81.2 Å² and 164 atoms; the film is strained by +4.4% and +4.4% in the plane and −3.2% along its normal", "values": {"electron_barrier_eV": 1.28, "hole_barrier_eV": 4.11, "work_of_separation_J_per_m2": 2.24, "shortest_distance_across_A": 1.97, "interface_dipole_eV": 1.78}, "standard_errors": {}, "definitions": {"electron_barrier_eV": "The substrate's conduction edge less the Fermi level.", "hole_barrier_eV": "The Fermi level less the substrate's valence edge.", "work_of_separation_J_per_m2": "The energy to part the interface into two relaxed slabs, with the film still strained.", "shortest_distance_across_A": "The shortest distance between an atom of the substrate and one of the film.", "interface_dipole_eV": "How far joining raises the film's levels against the substrate's, from where a common vacuum level puts them."}, "search": ["the learned potential PET-MAD, with D3's dispersion, relaxed 64 placings of 6 pairs of endings, and has a work of separation of 2.30 J/m² for this one", "Gd₂O₃ ends, before relaxing and in one cell of its face, in GdO₃, Gd₃O₂ at 0.4 Å, O at 0.6 Å, Gd₃O₃ at 2.1 Å", "Nb₃Ge ends, before relaxing and in one cell of its face, in Nb₂, Nb₂ at 0.9 Å, Nb₂ at 1.8 Å, Ge₂ at 2.7 Å", "the potential has no spin, and was given Y in place of Gd"], "other_endings": ["in the same DFT with Gd₂O₃ ending in Gd₃O₃, GdO₃ at 0.4 Å, GdO₃ at 1.9 Å, Gd₃O₂ at 2.2 Å, which ranks 0.29 J/m² behind: electron barrier 1.05 eV, hole barrier 4.34 eV, dipole +2.22 eV and work of separation 1.95 J/m², with a bare ionisation energy of 5.69 eV for Gd₂O₃ and Nb–O nearest across (its joined cell's furthest atom, of O, moved 0.69 Å)", "in the same DFT with Gd₂O₃ ending in Gd₃O₃, GdO₃ at 0.4 Å, GdO₃ at 1.9 Å, Gd₃O₂ at 2.2 Å and Nb₃Ge ending in Ge, Nb₂ at 0.9 Å, Nb₂ at 1.8 Å, Nb₂ at 2.7 Å (the cut goes through a plane of Ge₂, and leaves it partly filled, with Ge), which ranks 0.44 J/m² behind: electron barrier 1.36 eV, hole barrier 4.03 eV, dipole +2.77 eV and work of separation 1.80 J/m², with a bare ionisation energy of 5.69 eV for Gd₂O₃, a bare work function of 4.42 eV for Nb₃Ge and Ge–O nearest across (its joined cell's furthest atom, of Nb, moved 1.17 Å)"], "bonding": "shortest distance across 1.97 Å (Nb–O, the film's atom first); contacts within 1.17 times their covalent radii and 0.7 Å of both atoms' shortest: Nb–O 6.2 per nm² at 1.97–2.25 Å, Nb–Gd 4.9 per nm² at 3.08–3.93 Å", "structure": {"cell_A": [[9.281, 0.0, 0.0], [-3.094, 8.75, 0.0], [0.0, 0.0, 44.8]], "symbols": "Gd O O O Gd Gd O O O Gd O Gd O O Gd Gd O O Gd O Gd O O O Gd Gd O O O Gd O Gd O O Gd Gd O O Gd O Gd O O O Gd Gd O O O Gd O Gd O O Gd Gd O O Gd O Gd O O O Gd Gd O O O Gd O Gd O O Gd Gd O O Gd O Gd O O O Gd Gd O O O Gd O Gd O O Gd Gd O O Gd O Ge Ge Nb Nb Nb Nb Nb Nb Ge Ge Nb Nb Nb Nb Nb Nb Ge Ge Nb Nb Nb Nb Nb Nb Ge Ge Nb Nb Nb Nb Nb Nb Ge Ge Nb Nb Nb Nb Nb Nb Ge Ge Nb Nb Nb Nb Nb Nb Ge Ge Nb Nb Nb Nb Nb Nb Ge Ge Nb Nb Nb Nb Nb Nb", "substrate_atoms": 100, "positions_from_the_learned_potential_A": [[1.77, 5.19, 6.6], [5.5, 8.12, 6.57], [5.23, 0.87, 6.53], [3.97, 5.2, 6.65], [4.45, 2.97, 6.8], [-1.78, 7.34, 6.8], [6.57, 3.3, 6.94], [2.1, 3.13, 6.88], [-0.42, 5.6, 6.76], [7.39, 1.2, 6.95], [-0.76, 8.65, 8.13], [4.45, 6.7, 8.15], [2.08, 6.52, 8.27], [-0.49, 2.3, 8.42], [-1.51, 4.33, 8.39], [1.52, 8.74, 8.45], [6.69, 6.4, 8.56], [4.06, 2.18, 8.8], [1.71, 2.02, 8.73], [6.86, 0.11, 8.8], [-1.33, 7.49, 10.15], [6.68, 3.29, 10.19], [4.11, 5.67, 10.17], [-0.48, 5.33, 10.28], [1.74, 5.74, 10.37], [7.92, 1.39, 10.36], [2.07, 3.52, 10.43], [0.83, 7.92, 10.52], [0.86, 0.79, 10.53], [4.46, 3.44, 10.59], [3.95, 8.74, 11.88], [7.54, 4.51, 11.96], [-2.35, 6.8, 11.97], [3.83, 1.87, 12.1], [4.64, 6.56, 12.2], [1.55, 2.19, 12.2], [-0.74, 2.5, 12.29], [2.35, 6.32, 12.42], [1.74, 8.61, 12.44], [5.33, 4.38, 12.52], [7.93, 0.96, 13.86], [2.24, 3.55, 13.93], [-0.86, 5.19, 13.94], [1.01, 0.88, 14.02], [-1.74, 7.38, 14.09], [4.45, 3.01, 14.09], [0.49, 7.81, 14.17], [5.18, 7.49, 14.25], [5.7, 1.11, 14.26], [1.35, 5.61, 14.33], [5.45, 4.3, 15.67], [1.35, 2.32, 15.75], [8.27, 2.14, 15.76], [2.6, 6.7, 15.89], [4.64, 0.0, 15.99], [-1.55, 4.38, 15.99], [3.58, 2.05, 16.08], [-2.08, 6.61, 16.21], [4.83, 6.43, 16.23], [0.74, 4.45, 16.31], [4.83, 3.14, 17.65], [0.49, 7.64, 17.72], [1.01, 1.26, 17.73], [5.7, 0.94, 17.81], [7.93, 1.37, 17.88], [1.74, 5.74, 17.88], [5.18, 7.87, 17.95], [7.04, 3.56, 18.04], [3.95, 5.2, 18.05], [-1.74, 7.79, 18.12], [0.9, 4.37, 19.46], [4.41, 0.13, 19.46], [3.81, 2.44, 19.53], [6.92, 6.23, 19.67], [1.56, 2.17, 19.71], [4.64, 6.55, 19.74], [2.36, 6.89, 19.88], [8.58, 1.98, 19.95], [-1.31, 4.25, 19.91], [-0.89, 8.74, 20.02], [1.77, 5.31, 21.4], [5.32, 7.91, 21.5], [5.31, 0.86, 21.39], [4.08, 5.29, 21.62], [4.45, 3.07, 21.59], [-1.73, 7.35, 21.6], [6.7, 3.42, 21.64], [2.09, 3.1, 21.8], [-0.45, 5.45, 21.77], [7.49, 1.2, 21.71], [2.42, 0.02, 22.88], [4.46, 6.82, 23.32], [2.05, 6.56, 23.37], [-0.56, 2.16, 23.37], [-1.43, 4.25, 23.34], [1.48, 8.74, 23.29], [6.68, 6.22, 23.45], [4.09, 2.16, 23.65], [1.69, 1.89, 23.61], [6.85, 0.23, 23.64], [5.11, 4.06, 38.27], [3.66, 8.36, 38.27], [6.03, 6.68, 37.67], [-0.36, 1.35, 37.67], [5.93, 1.82, 36.77], [1.29, 8.39, 36.77], [4.49, 7.76, 35.85], [1.17, 0.25, 35.85], [8.22, 1.83, 34.99], [3.63, 1.81, 34.99], [5.9, 0.2, 34.18], [5.95, 3.44, 34.19], [5.93, 8.38, 33.24], [4.39, 6.19, 33.24], [4.39, 1.26, 32.34], [7.46, 2.37, 32.34], [5.16, 4.0, 31.49], [3.61, 8.38, 31.49], [5.92, 6.74, 30.63], [-0.25, 1.26, 30.64], [5.95, 1.81, 29.71], [1.31, 8.36, 29.74], [4.33, 7.85, 28.84], [1.38, 0.14, 28.84], [8.14, 1.88, 27.97], [3.64, 1.73, 28.15], [5.78, 0.15, 27.0], [6.31, 3.64, 26.76], [5.93, 8.43, 26.52], [4.38, 6.17, 26.55], [4.38, 2.15, 25.6], [7.64, 1.46, 25.1], [-1.08, 8.44, 38.27], [0.57, 3.99, 38.27], [2.94, 2.3, 37.67], [2.73, 5.73, 37.67], [-0.26, 6.2, 36.77], [7.47, 4.02, 36.77], [1.39, 3.39, 35.85], [4.27, 4.63, 35.85], [2.04, 6.21, 34.99], [6.72, 6.18, 34.99], [-0.29, 4.57, 34.18], [-0.24, 7.82, 34.19], [2.84, 4.01, 33.24], [1.29, 1.82, 33.24], [-1.8, 5.64, 32.34], [1.28, 6.75, 32.34], [-1.03, 8.38, 31.49], [0.52, 4.0, 31.49], [2.82, 2.37, 30.63], [2.84, 5.63, 30.64], [-0.26, 6.19, 29.73], [7.48, 4.0, 29.69], [1.2, 3.5, 28.82], [4.46, 4.49, 28.79], [1.96, 6.25, 28.06], [6.78, 6.18, 28.09], [-0.35, 4.68, 26.84], [-0.08, 7.88, 26.86], [2.77, 4.05, 26.5], [1.34, 1.84, 26.64], [-2.14, 6.34, 25.39], [1.62, 6.25, 25.33]], "relaxed_positions_A": [[1.77, 5.19, 6.6], [5.5, 8.12, 6.57], [5.23, 0.87, 6.53], [3.97, 5.2, 6.65], [4.45, 2.97, 6.8], [-1.78, 7.34, 6.8], [6.57, 3.3, 6.94], [2.1, 3.13, 6.88], [-0.42, 5.6, 6.76], [7.39, 1.2, 6.95], [-0.76, 8.65, 8.13], [4.45, 6.7, 8.15], [2.08, 6.52, 8.27], [-0.49, 2.3, 8.42], [-1.51, 4.33, 8.39], [1.52, 8.74, 8.45], [6.69, 6.4, 8.56], [4.06, 2.18, 8.8], [1.71, 2.02, 8.73], [6.86, 0.11, 8.8], [-1.33, 7.49, 10.15], [6.68, 3.29, 10.19], [4.11, 5.67, 10.17], [-0.48, 5.33, 10.28], [1.74, 5.74, 10.37], [7.92, 1.39, 10.36], [2.07, 3.52, 10.43], [0.83, 7.92, 10.52], [0.86, 0.79, 10.53], [4.46, 3.44, 10.59], [3.95, 8.74, 11.88], [7.54, 4.51, 11.96], [-2.35, 6.8, 11.97], [3.83, 1.87, 12.1], [4.64, 6.56, 12.2], [1.55, 2.19, 12.2], [-0.74, 2.5, 12.29], [2.35, 6.32, 12.42], [1.74, 8.61, 12.44], [5.33, 4.38, 12.52], [7.93, 0.96, 13.86], [2.24, 3.55, 13.93], [-0.86, 5.19, 13.94], [1.01, 0.88, 14.02], [-1.74, 7.38, 14.09], [4.45, 3.01, 14.09], [0.49, 7.81, 14.17], [5.18, 7.49, 14.25], [5.7, 1.11, 14.26], [1.35, 5.61, 14.33], [5.45, 4.3, 15.67], [1.35, 2.32, 15.75], [8.27, 2.14, 15.76], [2.6, 6.7, 15.89], [4.64, 0.0, 15.99], [-1.55, 4.38, 15.99], [3.58, 2.05, 16.08], [-2.08, 6.61, 16.21], [4.83, 6.43, 16.23], [0.74, 4.45, 16.31], [4.83, 3.14, 17.65], [0.49, 7.64, 17.72], [1.01, 1.26, 17.73], [5.7, 0.94, 17.81], [7.93, 1.37, 17.88], [1.74, 5.74, 17.88], [5.18, 7.87, 17.95], [7.04, 3.56, 18.04], [3.95, 5.2, 18.05], [-1.74, 7.79, 18.12], [0.89, 4.38, 19.49], [4.42, 0.14, 19.53], [3.83, 2.44, 19.57], [6.92, 6.23, 19.68], [1.56, 2.17, 19.78], [4.64, 6.55, 19.8], [2.35, 6.88, 19.9], [8.56, 1.96, 19.98], [-1.32, 4.24, 19.99], [-0.88, 8.73, 20.04], [1.77, 5.33, 21.49], [5.33, 7.89, 21.56], [5.29, 0.83, 21.5], [4.09, 5.29, 21.66], [4.44, 3.05, 21.68], [-1.73, 7.34, 21.69], [6.7, 3.43, 21.73], [2.06, 3.11, 21.85], [-0.46, 5.42, 21.85], [7.5, 1.2, 21.82], [2.4, 0.05, 22.94], [4.48, 6.77, 23.45], [2.07, 6.53, 23.49], [-0.6, 2.17, 23.5], [-1.45, 4.26, 23.5], [1.46, 8.74, 23.49], [6.72, 6.26, 23.59], [4.06, 2.23, 23.73], [1.66, 1.91, 23.72], [6.89, 0.17, 23.74], [5.12, 4.13, 38.39], [3.67, 8.43, 38.39], [6.04, 6.75, 37.79], [-0.35, 1.42, 37.79], [5.94, 1.89, 36.9], [1.29, 8.46, 36.89], [4.5, 7.83, 35.98], [1.18, 0.32, 35.97], [8.23, 1.9, 35.12], [3.64, 1.87, 35.12], [5.91, 0.26, 34.31], [5.96, 3.51, 34.31], [5.94, 8.45, 33.37], [4.39, 6.26, 33.37], [4.4, 1.33, 32.47], [7.47, 2.44, 32.47], [5.16, 4.07, 31.61], [3.62, 8.45, 31.61], [5.92, 6.81, 30.76], [-0.24, 1.33, 30.76], [5.95, 1.89, 29.88], [1.31, 8.43, 29.9], [4.34, 7.91, 28.98], [1.39, 0.2, 28.94], [8.13, 1.93, 28.15], [3.66, 1.82, 28.25], [5.79, 0.16, 27.22], [6.33, 3.74, 26.99], [5.91, 8.47, 26.69], [4.4, 6.21, 26.7], [4.48, 2.24, 25.66], [7.48, 1.39, 25.24], [-1.07, 8.5, 38.39], [0.57, 4.05, 38.39], [2.95, 2.37, 37.79], [2.74, 5.8, 37.79], [-0.25, 6.27, 36.9], [7.48, 4.08, 36.89], [1.4, 3.45, 35.98], [4.28, 4.69, 35.97], [2.05, 6.28, 35.12], [6.73, 6.25, 35.12], [-0.28, 4.64, 34.31], [-0.23, 7.88, 34.31], [2.84, 4.07, 33.37], [1.3, 1.88, 33.37], [-1.79, 5.7, 32.47], [1.28, 6.81, 32.47], [-1.02, 8.44, 31.61], [0.53, 4.07, 31.61], [2.83, 2.44, 30.76], [2.85, 5.7, 30.76], [-0.24, 6.26, 29.89], [7.49, 4.08, 29.88], [1.2, 3.58, 28.94], [4.52, 4.53, 28.91], [1.97, 6.3, 28.21], [6.81, 6.26, 28.23], [-0.33, 4.83, 26.98], [-0.06, 7.97, 27.03], [2.78, 4.11, 26.66], [1.29, 1.91, 26.78], [-2.04, 6.51, 25.54], [1.63, 6.27, 25.5]], "largest_force_eV_per_A": 0.027}, "run_times": ["structure search with the learned potential PET-MAD and D3 (164 atoms): 511 s on 16 vCPUs (AMD EPYC).", "r²SCAN+rVV10 potentials and edges of a bulk crystal in our DFT code (40 atoms): 15 s on 16 vCPUs (AMD EPYC).", "HSE06 band edges of a bulk crystal in our DFT code (40 atoms): 206 s on 60 vCPUs (AMD EPYC).", "r²SCAN+rVV10 relaxation of a slab in our DFT code, 8 runs (100 to 164 atoms): 282 to 4,430 s each on 16 vCPUs (AMD EPYC).", "r²SCAN+rVV10 single point of a slab in our DFT code, 3 runs (164 atoms): 877 to 1,721 s each on 60 vCPUs (Intel Xeon).", "r²SCAN+rVV10 single point of a slab in our DFT code, 2 runs (100 atoms): 213 to 365 s each on 16 vCPUs (AMD EPYC, Intel Xeon).", "r²SCAN+rVV10 relaxation of a slab in our DFT code, 2 runs (64 atoms): 59 to 65 s each on 16 vCPUs (AMD EPYC).", "r²SCAN+rVV10 single point of a slab in our DFT code, 2 runs (64 atoms): 49 to 67 s each on 16 vCPUs (AMD EPYC, Intel Xeon)."]}